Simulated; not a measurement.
{"material": "F-43m BP(111)B on Cmcm InVO₄(010)", "family": "junctions of semiconductors and insulators", "design": {"substrate": "InVO4", "film": "BP", "fit": 1}, "method": "One abrupt interface between two stoichiometric slabs in vacuum, at 0 K, with the film strained to the substrate. Indices are on the axes of each space group's standard setting. Each crystal was relaxed beforehand in r²SCAN+rVV10 in VASP. The learned potential PET-MAD ranked its faces and endings, and with D3 chose the arrangement, and but for magnetic metals and some other magnets set the film's thinning and inner displacements and each slab's far face, which DFT holds as they are. r²SCAN+rVV10 in our DFT code (PAW, 480 eV, dipole correction) relaxed up to 6 Å on each side of the interface, and the same atoms of each slab alone, for up to three pairs of endings. The values are those of the pair with the highest work of separation less the cost of its two cuts, which is the potential's less what the bare slabs gain in DFT. Band edges are those of the unstrained bulk crystals in HSE06, plus any spin–orbit shift from r²SCAN in VASP, lined up by the atoms' potentials in each slab's middle, and followed to the interface along any field there.", "check_against_measurements": {"summary": "The valence offsets were compared with published measurements on 103 pairs, whatever face was measured, and the conduction offsets on 40, many of them derived from measured gaps. They were 0.91 and 0.93 eV off (root mean square). Half of the valence offsets were within 0.38 eV, but 19 missed by over 1 eV, and the worst by 3.9 eV. Sorted afterwards, those with a face that is said to be made neutral by a partly filled plane, or with a warning of a field, did no better than predicting no change, and those with a gap of over 6 eV were about 1.2 eV off. The work and the dipole are unchecked. About a fifth of the library was added after this comparison: most of its magnets, ordered alloys and semimetals, every crystal of over 24 atoms, and those with Pr, Nd or a noble gas.", "properties": {"valence offset": {"bar": "missed, with a mean error in a change of 0.92 eV, against a bar of 0.35 and 1.76 for predicting no change", "least_change_taken_as_resolved": "0.95 eV"}, "conduction offset": {"bar": "missed, with a mean error in a change of 0.70 eV, against a bar of 0.35 and 1.42 for predicting no change", "least_change_taken_as_resolved": "0.95 eV"}}}, "known_limit": "Our DFT code often warns that a k-mesh, which is shifted off Γ, lacks the crystal's symmetry. For 107 bulk crystals with that warning, the HSE06 gaps were within 0.1 eV of VASP's. Its effect on the slabs is untested.", "warnings": ["Nothing tests how far the two crystals would react in time, or whether this interface could be grown. Other faces, endings or oxygen contents can give very different values."], "caution": "Some of these results are doubtful; see the notes after them.", "substrate": {"formula": "InVO4", "space_group": "Cmcm", "lattice_lengths_A": [5.751, 8.446, 6.621], "face": "(010)", "cells_in_the_ending": 1, "outer_planes_before_relaxing": "O₂, V at 0.9 Å, In₂O₂ at 2.0 Å, O₂ at 2.3 Å", "on_the_relaxed_bare_face": "each element's outermost atom lies at a depth of 0.0 Å for O, 0.9 Å for V and 2.2 Å for In", "hse06_gap_eV": 4.65, "r2scan_rvv10_gap_without_spin_orbit_coupling_eV": 3.53, "spin_orbit_coupling_included": true, "bare_ionisation_energy_eV": 10.83, "bare_electron_affinity_eV": 6.18}, "film": {"formula": "BP", "space_group": "F-43m", "lattice_lengths_A": [4.527, 4.527, 4.527], "face": "(111)B", "cells_in_the_ending": 4, "outer_planes_before_relaxing": "P₃, B₄ at 0.7 Å, P₄ at 2.6 Å", "on_the_relaxed_bare_face": "each element's outermost atom lies at a depth of 0.0 Å for P and 0.8 Å for B", "note": "The lattice lengths are the unstrained crystal's, and the bare levels the strained film's.", "hse06_gap_eV": 1.95, "r2scan_rvv10_gap_without_spin_orbit_coupling_eV": 1.38, "spin_orbit_coupling_included": false, "bare_ionisation_energy_eV": 6.67, "bare_electron_affinity_eV": 4.72}, "fit": "8 cells of BP(111)B on 2 of InVO₄(010), with [10-1] along [001], in 76.2 Å² and 264 atoms; the film is strained by +3.7% and +3.4% in the plane and −0.8% along its normal", "values": {"valence_offset_eV": 2.57, "conduction_offset_eV": -0.13, "work_of_separation_J_per_m2": 1.68, "shortest_distance_across_A": 1.43, "interface_dipole_eV": -1.59, "alignment": "between types I and II, as the two conduction edges are nearly level"}, "standard_errors": {}, "definitions": {"valence_offset_eV": "The film's valence edge less the substrate's.", "conduction_offset_eV": "The film's conduction edge less the substrate's.", "work_of_separation_J_per_m2": "The energy to part the interface into two relaxed slabs, with the film still strained.", "shortest_distance_across_A": "The shortest distance between an atom of the substrate and one of the film.", "interface_dipole_eV": "How far joining raises the film's levels against the substrate's, from where a common vacuum level puts them."}, "search": ["the learned potential PET-MAD, with D3's dispersion, relaxed 32 placings of 2 pairs of endings, and has a work of separation of 1.61 J/m² for this one", "InVO₄ ends, before relaxing and in one cell of its face, in O₂, V at 0.9 Å, In₂O₂ at 2.0 Å, O₂ at 2.3 Å", "BP(111)B is made neutral by a partly filled outer plane, and ends, before relaxing and in 4 cells of its face, in P₃, B₄ at 0.7 Å, P₄ at 2.6 Å"], "other_endings": ["in the same DFT with BP ending in B, P₄ at 2.0 Å, B₄ at 2.6 Å, which ranks 0.24 J/m² behind: valence offset +2.87 eV, conduction offset +0.17 eV, dipole −1.94 eV and work of separation 1.40 J/m², with a bare ionisation energy of 6.02 eV for BP and B–O nearest across (its joined cell's furthest atom, of O, moved 0.98 Å; less sure, for a field in a slab, next to no gap in the joined cell, states deep in a bare slab's gap and a rearranged bare slab)"], "bonding": "shortest distance across 1.43 Å (B–O, the film's atom first); contacts within 1.17 times their covalent radii and 0.7 Å of both atoms' shortest: B–O 1.3 per nm² at 1.43 Å, P–O 2.6 per nm² at 1.59–1.66 Å, P–In 5.3 per nm² at 2.65–2.66 Å", "structure": {"cell_A": [[0.0, 6.621, 0.0], [-11.502, 0.0, 0.0], [0.0, 0.0, 60.48]], "symbols": "O O V O O In In O O V O O O O V O O In In O O V O O O O V O O In In O O V O O O O V O O In In O O V O O O O V O O In In O O V O O O O V O O In In O O V O O O O V O O In In O O V O O O O V O O In In O O V O O O O V O O In In O O V O O O O V O O In In O O V O O P B B B B P P P P B B B B P P P P B B B B P P P P B B B B P P P P B B B B P P P P B B B B P P P P B B B B P P P P B B B B P P P P B B B B P P P P B B B B P P P P B B B B P P P P B B B B P P P P B B B B P P P P B B B B P P P P B B B B P P P P B B B B P P P P B B B B P P P P B B B B P P P", "substrate_atoms": 120, "positions_from_the_learned_potential_A": [[-2.87, 3.61, 7.93], [-2.87, 6.29, 7.9], [-2.88, 4.96, 8.81], [-1.33, 4.97, 9.85], [-4.44, 4.97, 9.83], [-5.76, 3.35, 10.14], [-5.76, 6.58, 10.14], [-4.41, 1.65, 10.19], [-1.35, 1.66, 10.19], [-2.88, 1.66, 11.15], [-2.88, 2.99, 12.13], [-2.88, 0.32, 12.13], [-5.75, 3.58, 12.25], [-5.75, 6.35, 12.25], [-5.75, 4.97, 13.15], [-4.28, 4.97, 14.1], [-1.48, 4.97, 14.1], [-2.88, 3.31, 14.29], [-2.88, 0.0, 14.29], [-1.48, 1.66, 14.47], [-4.28, 1.66, 14.47], [-5.75, 1.66, 15.45], [-5.75, 3.03, 16.4], [-5.75, 0.28, 16.4], [-2.88, 3.59, 16.4], [-2.88, 6.34, 16.4], [-2.88, 4.97, 17.35], [-1.4, 4.97, 18.33], [-4.35, 4.97, 18.33], [-5.75, 3.31, 18.51], [-5.75, 0.0, 18.51], [-4.35, 1.66, 18.69], [-1.4, 1.66, 18.69], [-2.88, 1.66, 19.67], [-2.88, 3.03, 20.62], [-2.88, 0.28, 20.62], [-5.75, 3.59, 20.62], [-5.75, 6.34, 20.62], [-5.75, 4.97, 21.57], [-4.28, 4.97, 22.55], [-1.48, 4.97, 22.55], [-2.88, 3.31, 22.73], [-2.88, 0.0, 22.73], [-1.48, 1.66, 22.92], [-4.28, 1.66, 22.92], [-5.77, 1.67, 23.9], [-5.87, 3.07, 24.81], [-5.85, 0.29, 24.82], [-2.87, 3.44, 25.05], [-2.88, 6.24, 24.84], [-2.87, 4.94, 25.85], [-1.34, 5.03, 26.72], [-4.4, 5.02, 26.73], [-5.83, 3.37, 26.93], [-5.75, 0.02, 26.96], [-4.53, 1.7, 26.59], [-1.21, 1.69, 26.58], [-2.86, 2.07, 26.99], [-2.84, 3.34, 27.95], [-2.89, 0.75, 28.28], [-8.62, 3.61, 7.93], [-8.62, 6.29, 7.9], [-8.63, 4.96, 8.81], [-7.08, 4.97, 9.85], [-10.19, 4.97, 9.83], [-0.01, 3.35, 10.14], [-0.01, 6.58, 10.14], [-10.16, 1.65, 10.19], [-7.11, 1.66, 10.19], [-8.63, 1.66, 11.15], [-8.63, 2.99, 12.13], [-8.63, 0.32, 12.13], [-11.5, 3.58, 12.25], [-11.5, 6.35, 12.25], [-11.5, 4.97, 13.15], [-10.03, 4.97, 14.1], [-7.23, 4.97, 14.1], [-8.63, 3.31, 14.29], [-8.63, 0.0, 14.29], [-7.23, 1.66, 14.47], [-10.03, 1.66, 14.47], [0.0, 1.66, 15.45], [0.0, 3.03, 16.4], [0.0, 0.28, 16.4], [-8.63, 3.59, 16.4], [-8.63, 6.34, 16.4], [-8.63, 4.97, 17.35], [-7.15, 4.97, 18.33], [-10.1, 4.97, 18.33], [0.0, 3.31, 18.51], [0.0, 0.0, 18.51], [-10.1, 1.66, 18.69], [-7.15, 1.66, 18.69], [-8.63, 1.66, 19.67], [-8.63, 3.03, 20.62], [-8.63, 0.28, 20.62], [0.0, 3.59, 20.62], [0.0, 6.34, 20.62], [0.0, 4.97, 21.57], [-10.03, 4.97, 22.55], [-7.23, 4.97, 22.55], [-8.63, 3.31, 22.73], [-8.63, 0.0, 22.73], [-7.23, 1.66, 22.92], [-10.03, 1.66, 22.92], [-11.48, 1.67, 23.9], [-11.39, 3.08, 24.8], [-11.39, 0.3, 24.84], [-8.62, 3.64, 24.86], [-8.63, 6.38, 24.84], [-8.62, 5.02, 25.76], [-7.14, 5.04, 26.74], [-10.08, 5.03, 26.77], [-11.43, 3.39, 26.92], [-11.49, 0.01, 26.99], [-9.98, 1.65, 27.14], [-7.26, 1.6, 27.19], [-8.64, 1.92, 28.14], [-8.56, 3.69, 28.45], [-8.79, 0.87, 29.52], [-10.53, 4.67, 52.58], [-8.62, 1.36, 50.92], [-11.39, 3.2, 51.17], [-8.84, 4.67, 51.17], [-11.39, 6.14, 51.17], [-10.54, 4.67, 50.2], [-7.66, 3.02, 50.72], [-10.53, 1.36, 50.72], [-7.66, 6.33, 50.72], [-7.66, 3.01, 48.62], [-10.54, 4.66, 48.34], [-7.66, 6.32, 48.62], [-10.54, 1.35, 48.62], [-9.57, 6.34, 47.92], [-0.95, 1.36, 47.98], [-9.57, 2.99, 47.92], [-0.97, 4.66, 47.92], [-0.95, 1.35, 45.96], [-9.58, 6.32, 45.96], [-0.95, 4.66, 45.96], [-9.58, 3.01, 45.96], [-8.62, 1.35, 45.33], [-11.5, 3.01, 45.33], [-8.62, 4.66, 45.33], [-11.5, 6.32, 45.33], [-11.5, 3.01, 43.37], [-8.62, 1.35, 43.37], [-11.5, 6.32, 43.37], [-8.62, 4.66, 43.37], [-7.66, 3.01, 42.74], [-10.54, 4.66, 42.74], [-7.66, 6.32, 42.74], [-10.54, 1.35, 42.74], [-10.54, 4.66, 40.78], [-7.66, 3.01, 40.78], [-10.54, 1.35, 40.78], [-7.66, 6.32, 40.78], [-0.95, 1.35, 40.15], [-9.58, 6.32, 40.15], [-0.95, 4.66, 40.15], [-9.58, 3.01, 40.15], [-9.58, 6.32, 38.18], [-0.95, 1.35, 38.18], [-9.58, 3.01, 38.18], [-0.95, 4.66, 38.18], [-11.5, 3.01, 37.55], [-8.62, 1.35, 37.55], [-11.5, 6.32, 37.55], [-8.62, 4.66, 37.55], [-8.62, 1.35, 35.59], [-11.5, 3.01, 35.59], [-8.62, 4.66, 35.59], [-11.5, 6.32, 35.59], [-10.54, 4.66, 34.96], [-7.66, 3.01, 34.96], [-10.54, 1.35, 34.96], [-7.66, 6.32, 34.96], [-7.67, 3.01, 32.95], [-10.53, 4.7, 33.03], [-7.64, 6.33, 32.96], [-10.54, 1.34, 32.98], [-9.53, 6.34, 32.27], [-0.94, 1.33, 32.34], [-9.64, 3.01, 32.4], [-0.93, 4.66, 32.34], [-0.94, 1.27, 30.38], [-9.5, 6.4, 30.11], [-0.27, 4.59, 30.52], [-10.1, 3.56, 30.64], [-0.09, 2.94, 29.57], [-8.66, 4.56, 29.85], [-11.44, 6.31, 29.64], [-4.78, 1.36, 52.58], [-2.87, 4.67, 50.92], [-5.64, 6.51, 51.17], [-3.09, 1.36, 51.17], [-5.63, 2.83, 51.17], [-4.79, 1.36, 50.2], [-1.91, 6.33, 50.72], [-4.78, 4.67, 50.72], [-1.91, 3.02, 50.72], [-1.91, 6.32, 48.62], [-4.79, 1.35, 48.34], [-1.91, 3.01, 48.62], [-4.79, 4.66, 48.62], [-3.82, 3.02, 47.92], [-6.7, 4.67, 47.98], [-3.82, 6.3, 47.92], [-6.72, 1.35, 47.92], [-6.7, 4.66, 45.96], [-3.83, 3.01, 45.96], [-6.7, 1.35, 45.96], [-3.83, 6.32, 45.96], [-2.87, 4.66, 45.33], [-5.74, 6.32, 45.33], [-2.87, 1.35, 45.33], [-5.74, 3.01, 45.33], [-5.74, 6.32, 43.37], [-2.87, 4.66, 43.37], [-5.74, 3.01, 43.37], [-2.87, 1.35, 43.37], [-1.91, 6.32, 42.74], [-4.79, 1.35, 42.74], [-1.91, 3.01, 42.74], [-4.79, 4.66, 42.74], [-4.79, 1.35, 40.78], [-1.91, 6.32, 40.78], [-4.79, 4.66, 40.78], [-1.91, 3.01, 40.78], [-6.7, 4.66, 40.15], [-3.83, 3.01, 40.15], [-6.7, 1.35, 40.15], [-3.83, 6.32, 40.15], [-3.83, 3.01, 38.18], [-6.7, 4.66, 38.18], [-3.83, 6.32, 38.18], [-6.7, 1.35, 38.18], [-5.74, 6.32, 37.55], [-2.87, 4.66, 37.55], [-5.74, 3.01, 37.55], [-2.87, 1.35, 37.55], [-2.87, 4.66, 35.59], [-5.74, 6.32, 35.59], [-2.87, 1.35, 35.59], [-5.74, 3.01, 35.59], [-4.79, 1.35, 34.96], [-1.91, 6.32, 34.96], [-4.79, 4.66, 34.96], [-1.91, 3.01, 34.96], [-1.92, 6.31, 32.96], [-4.79, 1.35, 33.11], [-1.9, 2.99, 32.96], [-4.8, 4.64, 32.97], [-3.84, 2.95, 32.36], [-6.7, 4.66, 32.35], [-3.88, 6.33, 32.43], [-6.64, 1.37, 32.36], [-6.71, 4.63, 30.41], [-4.21, 2.32, 30.53], [-5.9, 1.35, 30.54], [-4.27, 0.25, 30.63], [-5.78, 6.26, 29.59], [-2.83, 1.15, 29.8], [-5.74, 3.07, 29.58]], "relaxed_positions_A": [[-2.87, 3.61, 7.93], [-2.87, 6.29, 7.9], [-2.88, 4.96, 8.81], [-1.33, 4.97, 9.85], [-4.44, 4.97, 9.83], [-5.76, 3.35, 10.14], [-5.76, 6.58, 10.14], [-4.41, 1.65, 10.19], [-1.35, 1.66, 10.19], [-2.88, 1.66, 11.15], [-2.88, 2.99, 12.13], [-2.88, 0.32, 12.13], [-5.75, 3.58, 12.25], [-5.75, 6.35, 12.25], [-5.75, 4.97, 13.15], [-4.28, 4.97, 14.1], [-1.48, 4.97, 14.1], [-2.88, 3.31, 14.29], [-2.88, 0.0, 14.29], [-1.48, 1.66, 14.47], [-4.28, 1.66, 14.47], [-5.75, 1.66, 15.45], [-5.75, 3.03, 16.4], [-5.75, 0.28, 16.4], [-2.88, 3.59, 16.4], [-2.88, 6.34, 16.4], [-2.88, 4.97, 17.35], [-1.4, 4.97, 18.33], [-4.35, 4.97, 18.33], [-5.75, 3.31, 18.51], [-5.75, 0.0, 18.51], [-4.35, 1.66, 18.69], [-1.4, 1.66, 18.69], [-2.88, 1.66, 19.67], [-2.88, 3.03, 20.62], [-2.88, 0.28, 20.62], [-5.75, 3.59, 20.62], [-5.75, 6.34, 20.62], [-5.75, 4.97, 21.57], [-4.28, 4.97, 22.55], [-1.48, 4.97, 22.55], [-2.88, 3.31, 22.73], [-2.88, 0.0, 22.73], [-1.48, 1.66, 22.92], [-4.28, 1.66, 22.92], [-5.77, 1.66, 23.9], [-5.88, 3.05, 24.82], [-5.86, 0.28, 24.8], [-2.88, 3.44, 24.99], [-2.9, 6.25, 24.83], [-2.88, 4.93, 25.82], [-1.35, 5.03, 26.68], [-4.39, 5.01, 26.71], [-5.82, 3.36, 26.96], [-5.76, -0.0, 26.97], [-4.54, 1.68, 26.58], [-1.23, 1.65, 26.52], [-2.87, 2.01, 26.97], [-2.82, 3.32, 27.89], [-2.87, 0.74, 28.28], [-8.62, 3.61, 7.93], [-8.62, 6.29, 7.9], [-8.63, 4.96, 8.81], [-7.08, 4.97, 9.85], [-10.19, 4.97, 9.83], [-0.01, 3.35, 10.14], [-0.01, 6.58, 10.14], [-10.16, 1.65, 10.19], [-7.11, 1.66, 10.19], [-8.63, 1.66, 11.15], [-8.63, 2.99, 12.13], [-8.63, 0.32, 12.13], [-11.5, 3.58, 12.25], [-11.5, 6.35, 12.25], [-11.5, 4.97, 13.15], [-10.03, 4.97, 14.1], [-7.23, 4.97, 14.1], [-8.63, 3.31, 14.29], [-8.63, 0.0, 14.29], [-7.23, 1.66, 14.47], [-10.03, 1.66, 14.47], [0.0, 1.66, 15.45], [0.0, 3.03, 16.4], [0.0, 0.28, 16.4], [-8.63, 3.59, 16.4], [-8.63, 6.34, 16.4], [-8.63, 4.97, 17.35], [-7.15, 4.97, 18.33], [-10.1, 4.97, 18.33], [0.0, 3.31, 18.51], [0.0, 0.0, 18.51], [-10.1, 1.66, 18.69], [-7.15, 1.66, 18.69], [-8.63, 1.66, 19.67], [-8.63, 3.03, 20.62], [-8.63, 0.28, 20.62], [0.0, 3.59, 20.62], [0.0, 6.34, 20.62], [0.0, 4.97, 21.57], [-10.03, 4.97, 22.55], [-7.23, 4.97, 22.55], [-8.63, 3.31, 22.73], [-8.63, 0.0, 22.73], [-7.23, 1.66, 22.92], [-10.03, 1.66, 22.92], [-11.48, 1.66, 23.91], [-11.37, 3.06, 24.81], [-11.37, 0.28, 24.81], [-8.63, 3.62, 24.84], [-8.64, 6.37, 24.83], [-8.63, 5.0, 25.75], [-7.15, 5.03, 26.72], [-10.08, 5.01, 26.77], [-11.47, 3.37, 26.95], [-11.48, -0.0, 27.0], [-9.97, 1.65, 27.13], [-7.27, 1.58, 27.19], [-8.64, 1.92, 28.14], [-8.51, 3.66, 28.46], [-8.76, 0.88, 29.52], [-10.52, 4.7, 52.61], [-8.61, 1.39, 50.95], [-11.37, 3.23, 51.2], [-8.83, 4.7, 51.2], [-11.37, 6.17, 51.2], [-10.53, 4.7, 50.23], [-7.65, 3.05, 50.75], [-10.52, 1.39, 50.75], [-7.65, 6.36, 50.75], [-7.65, 3.04, 48.65], [-10.52, 4.69, 48.37], [-7.65, 6.35, 48.65], [-10.53, 1.38, 48.65], [-9.56, 6.37, 47.95], [-0.94, 1.38, 48.01], [-9.56, 3.02, 47.95], [-0.96, 4.69, 47.95], [-0.94, 1.38, 46.0], [-9.57, 6.35, 46.0], [-0.94, 4.69, 46.0], [-9.57, 3.04, 46.0], [-8.61, 1.38, 45.36], [-11.48, 3.04, 45.36], [-8.61, 4.69, 45.36], [-11.48, 6.35, 45.36], [-11.48, 3.04, 43.4], [-8.61, 1.38, 43.4], [-11.48, 6.35, 43.4], [-8.61, 4.69, 43.4], [-7.65, 3.04, 42.77], [-10.52, 4.69, 42.77], [-7.65, 6.35, 42.77], [-10.52, 1.38, 42.77], [-10.52, 4.69, 40.81], [-7.65, 3.04, 40.81], [-10.52, 1.38, 40.81], [-7.65, 6.35, 40.81], [-0.94, 1.38, 40.18], [-9.56, 6.35, 40.18], [-0.94, 4.69, 40.18], [-9.56, 3.04, 40.18], [-9.57, 6.35, 38.22], [-0.94, 1.38, 38.22], [-9.57, 3.04, 38.22], [-0.94, 4.69, 38.22], [-11.48, 3.04, 37.58], [-8.61, 1.38, 37.58], [-11.48, 6.35, 37.58], [-8.61, 4.69, 37.58], [-8.61, 1.38, 35.62], [-11.48, 3.04, 35.62], [-8.61, 4.69, 35.62], [-11.48, 6.35, 35.62], [-10.52, 4.69, 34.99], [-7.65, 3.04, 34.99], [-10.52, 1.38, 34.99], [-7.65, 6.35, 34.99], [-7.67, 3.03, 32.97], [-10.52, 4.72, 33.08], [-7.63, 6.36, 32.98], [-10.52, 1.37, 32.99], [-9.52, 6.35, 32.28], [-0.93, 1.36, 32.35], [-9.65, 3.06, 32.41], [-0.9, 4.68, 32.36], [-0.94, 1.28, 30.36], [-9.5, 6.42, 30.09], [-0.19, 4.58, 30.55], [-10.16, 3.64, 30.64], [-0.12, 2.94, 29.56], [-8.67, 4.56, 29.84], [-11.44, 6.31, 29.65], [-4.77, 1.39, 52.61], [-2.86, 4.7, 50.95], [-5.62, 6.54, 51.2], [-3.08, 1.39, 51.2], [-5.62, 2.86, 51.2], [-4.77, 1.39, 50.23], [-1.9, 6.36, 50.75], [-4.77, 4.7, 50.75], [-1.9, 3.05, 50.75], [-1.9, 6.35, 48.65], [-4.77, 1.38, 48.37], [-1.9, 3.04, 48.65], [-4.78, 4.69, 48.65], [-3.8, 3.05, 47.95], [-6.69, 4.7, 48.01], [-3.8, 6.33, 47.95], [-6.71, 1.38, 47.95], [-6.69, 4.69, 46.0], [-3.81, 3.04, 46.0], [-6.69, 1.38, 46.0], [-3.81, 6.35, 46.0], [-2.86, 4.69, 45.36], [-5.73, 6.35, 45.36], [-2.86, 1.38, 45.36], [-5.73, 3.04, 45.36], [-5.73, 6.35, 43.4], [-2.86, 4.69, 43.4], [-5.73, 3.04, 43.4], [-2.86, 1.38, 43.4], [-1.9, 6.35, 42.77], [-4.77, 1.38, 42.77], [-1.9, 3.04, 42.77], [-4.77, 4.69, 42.77], [-4.77, 1.38, 40.81], [-1.9, 6.35, 40.81], [-4.77, 4.69, 40.81], [-1.9, 3.04, 40.81], [-6.69, 4.69, 40.18], [-3.81, 3.04, 40.18], [-6.69, 1.38, 40.18], [-3.81, 6.35, 40.18], [-3.81, 3.04, 38.22], [-6.69, 4.69, 38.22], [-3.81, 6.35, 38.22], [-6.69, 1.38, 38.22], [-5.73, 6.35, 37.58], [-2.86, 4.69, 37.58], [-5.73, 3.04, 37.58], [-2.86, 1.38, 37.58], [-2.86, 4.69, 35.62], [-5.73, 6.35, 35.62], [-2.86, 1.38, 35.62], [-5.73, 3.04, 35.62], [-4.77, 1.38, 34.99], [-1.9, 6.35, 34.99], [-4.77, 4.69, 34.99], [-1.9, 3.04, 34.99], [-1.91, 6.33, 32.98], [-4.78, 1.38, 33.13], [-1.89, 3.02, 32.98], [-4.78, 4.66, 33.0], [-3.83, 2.97, 32.38], [-6.69, 4.69, 32.37], [-3.87, 6.36, 32.45], [-6.63, 1.39, 32.38], [-6.72, 4.65, 30.41], [-4.19, 2.35, 30.52], [-5.91, 1.37, 30.54], [-4.26, 0.26, 30.63], [-5.79, 6.28, 29.61], [-2.83, 1.15, 29.81], [-5.73, 3.09, 29.6]], "largest_force_eV_per_A": 0.072}, "notes_on_the_results": {"warnings": ["Alone, the slab of InVO₄ has states deep in its gap, as a face that isn't fully reconstructed does. Its bare levels, the dipole and the work may therefore be far from a real surface's, and so may the line-up where the crystals hardly bond.", "The slab of BP carries a field, by which its levels are put 0.21 eV higher at the interface than in its middle. The values are less sure for that.", "In the slab of BP, the elements' potentials have shifted from the bulk's by amounts that differ by 0.26 eV, and their mean places its edges.", "Alone, the slab of BP has states deep in its gap, as a face that isn't fully reconstructed does. Its bare levels, the dipole and the work may therefore be far from a real surface's, and so may the line-up where the crystals hardly bond.", "The joined cell has rearranged, moving an atom of O in InVO₄ by 1.2 Å, and another search could end elsewhere."]}, "run_times": ["structure search with the learned potential PET-MAD and D3 (264 atoms): 778 s on 16 vCPUs (Intel Xeon).", "r²SCAN+rVV10 potentials and edges of a bulk crystal in our DFT code, 2 runs (2 to 12 atoms): 6 to 9 s each on 16 vCPUs (AMD EPYC, Intel Xeon).", "HSE06 band edges of a bulk crystal in our DFT code, 2 runs (2 to 12 atoms): 7 to 11 s each on 16 vCPUs (Intel Xeon).", "r²SCAN+rVV10 relaxation of a slab in our DFT code, 5 runs (120 to 264 atoms): 172 to 1,435 s each on 16 vCPUs (AMD EPYC, Intel Xeon).", "r²SCAN+rVV10 single point of a slab in our DFT code, 5 runs (120 to 264 atoms): 53 to 360 s each on 16 vCPUs (AMD EPYC, Intel Xeon)."]}